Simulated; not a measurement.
{"series": "Adsorption of the methylsilanes on bare anatase TiO₂(101)", "what_changes": "the number of methyl groups", "about": "These values are gathered from the members' own records, and the series may have further members that aren't given here. A pair of members is compared in the methods that have both. The methods disagree on it if two put it in opposite orders, each by more than any stated margin, and it's otherwise too close to tell if one is within that margin. Signs are counted likewise. A percentage is null where the mean size is within the margin. Agreement between methods doesn't show that they're right.", "quantities": [{"quantity": "adsorption energy, in eV", "methods_and_checks": ["Plane-wave PAW DFT, with one adsorbate in a periodic slab's cell. A learned potential proposed the poses, r²SCAN+rVV10 relaxed the best, and the other functionals took its lowest structure, which they relaxed again on metals and left as it was elsewhere, so another form may be lower in them. Each value is for the lowest structure found in which the adsorbate stays whole, counted from the clean slab and the free adsorbate, and is negative for binding. A member that reacted in every start, or in effect in its lowest structure, is missing. Reactions weren't searched for and no barrier was calculated, so a member with no remark on a lower product may be only metastable too. Members can also differ in their cell, as each one's coverage shows, and unlike surfaces in their slab's thickness and in how fully they're ended."], "members": [{"member": "SiH4", "note": "0.9 per nm²; H partly bonded to the surface's Ti at 2.25 Å; its class is unchecked against measurements", "r²SCAN+rVV10": -0.34, "rev-vdW-DF2": -0.28, "RPBE-D3": -0.3, "HSE06-D3": -0.43, "ωB97M-V": -0.35}, {"member": "SiHMe3", "note": "0.9 per nm²; H bonded to the surface's Ti at 2.08 Å; its class is unchecked against measurements", "r²SCAN+rVV10": -0.72, "rev-vdW-DF2": -0.61, "RPBE-D3": -0.72, "HSE06-D3": -0.87, "ωB97M-V": -0.74}, {"member": "SiMe4", "note": "0.9 per nm²; H partly bonded to the surface's Ti at 2.57 Å; its class is unchecked against measurements", "r²SCAN+rVV10": -0.66, "rev-vdW-DF2": -0.51, "RPBE-D3": -0.68, "HSE06-D3": -0.78, "ωB97M-V": -0.69}], "agreement": {"margin": 0.05, "all methods": {"on_each_member's_sign": {"agree": 3, "disagree": 0}, "on_each_pair's_order": {"agree": 2, "disagree": 0, "too_close_to_tell": 1}}, "rev-vdW-DF2 against r²SCAN+rVV10": {"on_each_member's_sign": {"agree": 3, "disagree": 0}, "on_each_pair's_order": {"agree": 3, "disagree": 0}, "mean_difference": 0.107, "mean_absolute_difference_as_percent_of_the_mean_size": 18.6, "mean_absolute_difference_in_changes_between_members_as_percent_of_their_mean_size": 23.7}, "RPBE-D3 against r²SCAN+rVV10": {"on_each_member's_sign": {"agree": 3, "disagree": 0}, "on_each_pair's_order": {"agree": 2, "disagree": 0, "too_close_to_tell": 1}, "mean_difference": 0.00667, "mean_absolute_difference_as_percent_of_the_mean_size": 3.5, "mean_absolute_difference_in_changes_between_members_as_percent_of_their_mean_size": 15.8}, "HSE06-D3 against r²SCAN+rVV10": {"on_each_member's_sign": {"agree": 3, "disagree": 0}, "on_each_pair's_order": {"agree": 3, "disagree": 0}, "mean_difference": -0.12, "mean_absolute_difference_as_percent_of_the_mean_size": 20.9, "mean_absolute_difference_in_changes_between_members_as_percent_of_their_mean_size": 15.8}, "ωB97M-V against r²SCAN+rVV10": {"on_each_member's_sign": {"agree": 3, "disagree": 0}, "on_each_pair's_order": {"agree": 2, "disagree": 0, "too_close_to_tell": 1}, "mean_difference": -0.02, "mean_absolute_difference_as_percent_of_the_mean_size": 3.5, "mean_absolute_difference_in_changes_between_members_as_percent_of_their_mean_size": 5.3}}}]}